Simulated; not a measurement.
{"material": "Fm-3m ScSb(100) on Fm-3m MnS(100)", "family": "metals on semiconductors and insulators", "design": {"substrate": "MnS", "film": "ScSb", "fit": 1}, "method": "One abrupt interface between two stoichiometric slabs in vacuum, at 0 K, with the film strained to the substrate. Indices are on the axes of each space group's standard setting. Each crystal was relaxed beforehand in r²SCAN+rVV10 in VASP. The learned potential PET-MAD ranked its faces and endings, and with D3 chose the arrangement, and but for magnetic metals and some other magnets set the film's thinning and inner displacements and each slab's far face, which DFT holds as they are. r²SCAN+rVV10 in our DFT code (PAW, 480 eV, dipole correction) relaxed up to 6 Å on each side of the interface, and the same atoms of each slab alone, for up to three pairs of endings. The values are those of the pair with the highest work of separation less the cost of its two cuts, which is the potential's less what the bare slabs gain in DFT. Band edges are those of the unstrained bulk crystals in HSE06, plus any spin–orbit shift from r²SCAN in VASP, lined up by the atoms' potentials in each slab's middle, and followed to the interface along any field there.", "check_against_measurements": {"summary": "The barriers were compared with published measurements on 249 pairs, whatever face was measured and with a pair's two barriers related by its measured gap, and were 0.45 eV off for electrons and 0.53 for holes (root mean square), with the largest misses on wide gaps. Their differences between two substrates under one metal beat predicting none, though for electrons only narrowly without the gaps of over 5 eV, but those between two metals on one substrate didn't: they were 0.44 eV off against 0.38, though 70% of those measured at 0.2 eV or more had the right sign. The works were compared with those of 62 pairs, mostly from liquid drops on ceramics or glass and then raised by 28% (the median by which the solid metals' calculated surface energies exceed their liquids' measured surface tensions), and were 0.76 J/m² too high on average, most of all on nitrides, SiC and diamond, and their differences were worse than predicting none (1.04 against 0.54 J/m²). The dipole is unchecked. Where two metals' barriers were calculated to differ by 0.65 eV or more, the measured difference was typically a third of that, so a ranking of metals is the calculation's, and may not hold in real contacts. The 25 electron barriers that were calculated at 0.6 eV or less, with 1.5 eV or more for holes, were 0.5 eV too low on average. About a fifth of the library was added after this comparison: most of its magnets, ordered alloys and semimetals, every crystal of over 24 atoms, and those with Pr, Nd or a noble gas. Eleven electron barriers with those metals, seven of them Cr's, were then 0.77 eV off, or 0.43 without Cr on BN, which was 2.2 eV too low. Three more were stopped unfinished.", "properties": {"electron barrier": {"bar": "missed, with an error in a change of substrate of 0.63 eV, against a bar of 0.40 and 1.31 for predicting no change", "least_change_taken_as_resolved": "0.65 eV"}, "hole barrier": {"bar": "missed, with an error in a change of substrate of 0.80 eV, against a bar of 0.40 and 1.71 for predicting no change", "least_change_taken_as_resolved": "0.8 eV"}}, "failed": {"a barrier's change between two metals on one substrate": "an error of 0.44 eV, against a bar of 0.40 and 0.38 for predicting no change", "work of separation": "an error in a change of 1.04 J/m², against a bar of 0.45 and 0.54 for predicting no change"}}, "known_limit": "Against measurements of liquid metals on crystals with a gap, this method's works of separation did worse than predicting no change. They are those of ideal, clean faces, and can be many times the measured ones, above all on diamond, SiC and nitrides. Our DFT code often warns that a k-mesh, which is shifted off Γ, lacks the crystal's symmetry. For 107 bulk crystals with that warning, the HSE06 gaps were within 0.1 eV of VASP's. Its effect on the slabs is untested.", "warnings": ["HSE06 can miss a magnet's gap by over 1 eV. It makes those of iron(III)'s and chromium(III)'s oxides too wide, and those of manganese(II)'s compounds too narrow.", "Nothing tests how far the two crystals would react in time, or whether this interface could be grown. Other faces, endings or oxygen contents can give very different values."], "substrate": {"formula": "MnS", "space_group": "Fm-3m", "lattice_lengths_A": [5.145, 5.145, 5.145], "face": "(100)", "cells_in_the_ending": 1, "outer_planes_before_relaxing": "Mn₂S₂, Mn₂S₂ at 2.6 Å", "on_the_relaxed_bare_face": "each element's outermost atom lies at a depth of 0.0 Å for S and 0.2 Å for Mn", "space_group_note": "The group is that without the spins. The cell was relaxed in a magnetic order of lower symmetry.", "hse06_gap_eV": 2.82, "r2scan_rvv10_gap_without_spin_orbit_coupling_eV": 1.64, "spin_orbit_coupling_included": false, "bare_ionisation_energy_eV": 5.33, "bare_electron_affinity_eV": 2.51}, "film": {"formula": "ScSb", "space_group": "Fm-3m", "lattice_lengths_A": [5.872, 5.872, 5.872], "face": "(100)", "cells_in_the_ending": 1, "outer_planes_before_relaxing": "ScSb, ScSb at 2.9 Å", "on_the_relaxed_bare_face": "each element's outermost atom lies at a depth of 0.0 Å for Sb and 0.3 Å for Sc", "note": "The lattice lengths are the unstrained crystal's, and the bare levels the strained film's.", "bare_work_function_eV": 4.35}, "fit": "8 cells of ScSb(100) on 5 of MnS(100), with [011] along [01-3], in 132.4 Å² and 204 atoms; the film is strained by −1.8% and −2.2% in the plane and +0.9% along its normal", "values": {"electron_barrier_eV": 1.54, "hole_barrier_eV": 1.28, "work_of_separation_J_per_m2": 0.48, "shortest_distance_across_A": 2.73, "interface_dipole_eV": 0.3}, "standard_errors": {}, "definitions": {"electron_barrier_eV": "The substrate's conduction edge less the Fermi level.", "hole_barrier_eV": "The Fermi level less the substrate's valence edge.", "work_of_separation_J_per_m2": "The energy to part the interface into two relaxed slabs, with the film still strained.", "shortest_distance_across_A": "The shortest distance between an atom of the substrate and one of the film.", "interface_dipole_eV": "How far joining raises the film's levels against the substrate's, from where a common vacuum level puts them."}, "search": ["the learned potential PET-MAD, with D3's dispersion, relaxed 32 placings, and has a work of separation of 0.43 J/m² for this one", "MnS ends, before relaxing and in one cell of its face, in Mn₂S₂, Mn₂S₂ at 2.6 Å", "ScSb ends, before relaxing and in one cell of its face, in ScSb, ScSb at 2.9 Å", "the potential has no spin, and was given Mg in place of Mn"], "other_endings": [], "bonding": "shortest distance across 2.73 Å (Sc–S, the film's atom first); contacts within 1.17 times their covalent radii and 0.7 Å of both atoms' shortest: Sc–S 1.5 per nm² at 2.73–2.74 Å", "magnetism": ["bulk MnS is antiferromagnetic, with 4.3 µB on Mn, which came lowest from 3 collinear starts in VASP's r²SCAN before it was relaxed, by 76 meV for each magnetic atom; longer and non-collinear orders weren't tried, and the real crystal's may differ", "in our DFT code's spheres, which differ from VASP's, its magnetic atoms nearest the interface have 4.2 to 4.3 µB on Mn, against 4.3 µB on Mn at the bare face; inside the slab they have 4.3 µB on Mn", "MnS's cells are counted as magnetic ones, and its slab's moments needn't cancel", "with spins started as in the bulk, the joined cell has 0.0 µB, and its parts 0.0"], "moments_of_the_structures_atoms_bohr_magnetons": [4.29, 0.03, -4.29, -0.03, 4.3, -0.01, -4.3, 0.01, 4.29, 0.0, -4.29, -0.0, 4.29, -0.0, -4.29, -0.0, 4.26, -0.0, -4.29, 0.0, 4.26, 0.0, -4.27, -0.01, 4.28, -0.02, -4.2, 0.02, 4.29, 0.03, -4.29, -0.03, 4.3, -0.01, -4.3, 0.01, 4.29, 0.0, -4.29, -0.0, 4.29, 0.0, -4.28, 0.0, 4.29, 0.01, -4.29, 0.0, 4.25, 0.0, -4.26, -0.0, 4.28, -0.02, -4.3, 0.01, 4.29, 0.03, -4.29, -0.03, 4.3, -0.01, -4.3, 0.01, 4.29, 0.0, -4.29, -0.0, 4.29, 0.0, -4.28, 0.0, 4.29, -0.0, -4.29, 0.0, 4.26, 0.0, -4.26, -0.0, 4.2, -0.02, -4.3, 0.02, 4.29, 0.03, -4.29, -0.03, 4.3, -0.01, -4.3, 0.01, 4.29, 0.0, -4.29, -0.0, 4.28, -0.0, -4.29, -0.0, 4.29, -0.0, -4.29, 0.0, 4.26, 0.0, -4.26, -0.0, 4.3, -0.02, -4.28, 0.02, 4.29, 0.03, -4.29, -0.03, 4.3, -0.01, -4.3, 0.01, 4.29, 0.0, -4.29, -0.0, 4.28, -0.0, -4.29, 0.0, 4.29, -0.0, -4.26, -0.01, 4.27, 0.01, -4.25, -0.0, 4.3, -0.01, -4.28, 0.02, 0.0, -0.0, -0.0, -0.0, 0.01, -0.0, -0.0, 0.01, -0.0, 0.0, -0.0, 0.0, -0.01, -0.0, -0.0, -0.01, -0.0, 0.0, 0.0, 0.0, -0.01, 0.0, 0.0, -0.01, 0.0, -0.0, 0.0, -0.0, 0.01, 0.0, 0.0, 0.01, -0.0, 0.0, -0.0, 0.0, -0.01, 0.0, -0.01, -0.0, 0.0, -0.0, 0.0, -0.0, 0.01, -0.0, -0.01, 0.01, 0.0, -0.0, 0.0, -0.0, 0.01, -0.0, 0.01, 0.0, -0.0, 0.0, -0.0, 0.0, -0.01, 0.0, 0.01, -0.0], "structure": {"cell_A": [[3.646, 7.261, 0.0], [-14.584, 7.261, 0.0], [0.0, 0.0, 43.2]], "symbols": "Mn S Mn S Mn S Mn S Mn S Mn S Mn S Mn S Mn S Mn S Mn S Mn S Mn S Mn S Mn S Mn S Mn S Mn S Mn S Mn S Mn S Mn S Mn S Mn S Mn S Mn S Mn S Mn S Mn S Mn S Mn S Mn S Mn S Mn S Mn S Mn S Mn S Mn S Mn S Mn S Mn S Mn S Mn S Mn S Mn S Mn S Mn S Mn S Mn S Mn S Mn S Mn S Mn S Mn S Mn S Mn S Mn S Mn S Mn S Mn S Mn S Mn S Mn S Mn S Mn S Mn S Mn S Mn S Mn S Mn S Sc Sb Sc Sb Sc Sb Sc Sb Sc Sb Sc Sb Sc Sb Sc Sb Sc Sb Sc Sb Sc Sb Sc Sb Sc Sb Sc Sb Sc Sb Sc Sb Sc Sb Sc Sb Sc Sb Sc Sb Sc Sb Sc Sb Sc Sb Sc Sb Sc Sb Sc Sb Sc Sb Sc Sb Sc Sb Sc Sb Sc Sb Sc Sb", "substrate_atoms": 140, "positions_from_the_learned_potential_A": [[-10.94, 10.83, 7.75], [-9.12, 12.64, 7.56], [-10.94, 14.46, 7.75], [-9.12, 9.01, 7.56], [-9.12, 12.64, 10.18], [-10.94, 14.46, 10.26], [-9.12, 9.02, 10.18], [-10.94, 10.83, 10.27], [-10.94, 14.46, 12.84], [-9.12, 9.01, 12.84], [-10.94, 10.83, 12.84], [-9.12, 12.64, 12.84], [-9.12, 9.03, 15.41], [-10.94, 10.84, 15.41], [-9.12, 12.66, 15.41], [-10.94, 14.48, 15.41], [-10.94, 10.86, 17.98], [-9.12, 12.68, 17.98], [-10.94, 14.49, 17.98], [-9.12, 9.05, 17.98], [-9.12, 12.7, 20.61], [3.61, 7.25, 20.61], [-9.09, 9.05, 20.61], [-10.94, 10.86, 20.53], [-10.9, 7.27, 23.16], [-9.08, 9.07, 23.18], [-10.94, 10.86, 22.99], [-9.14, 12.71, 23.19], [-7.29, 10.83, 7.75], [-9.12, 5.38, 7.56], [-10.94, 7.2, 7.75], [-5.47, 9.01, 7.56], [-9.12, 5.38, 10.18], [-10.94, 7.2, 10.26], [-5.47, 9.02, 10.18], [-7.29, 10.83, 10.27], [-10.94, 7.2, 12.84], [-5.47, 9.01, 12.84], [-7.29, 10.83, 12.84], [-9.12, 5.38, 12.84], [-5.47, 9.03, 15.41], [-7.29, 10.84, 15.41], [-9.12, 5.4, 15.41], [-10.94, 7.21, 15.41], [-7.29, 10.86, 17.98], [-9.12, 5.41, 17.98], [-10.94, 7.23, 17.98], [-5.47, 9.05, 17.98], [-9.11, 5.41, 20.49], [-10.9, 7.21, 20.61], [-5.49, 9.04, 20.61], [-7.27, 10.9, 20.61], [-7.25, 7.2, 23.16], [-5.5, 9.02, 23.19], [-7.33, 10.89, 23.17], [-9.11, 5.41, 23.62], [-3.65, 10.83, 7.75], [-5.47, 5.38, 7.56], [-7.29, 7.2, 7.75], [-1.82, 9.01, 7.56], [-5.47, 5.38, 10.18], [-7.29, 7.2, 10.26], [-1.82, 9.02, 10.18], [-3.65, 10.83, 10.27], [-7.29, 7.2, 12.84], [-1.82, 9.01, 12.84], [-3.65, 10.83, 12.84], [-5.47, 5.38, 12.84], [-1.82, 9.03, 15.41], [-3.65, 10.84, 15.41], [-5.47, 5.4, 15.41], [-7.29, 7.21, 15.41], [-3.65, 10.86, 17.98], [-5.47, 5.41, 17.98], [-7.29, 7.23, 17.98], [-1.82, 9.05, 17.98], [-5.47, 5.39, 20.61], [-7.31, 7.19, 20.61], [-1.83, 9.07, 20.61], [-3.68, 10.88, 20.61], [-3.65, 7.23, 22.99], [-1.85, 9.08, 23.19], [-3.67, 10.82, 23.18], [-5.44, 5.38, 23.19], [-0.0, 3.57, 7.75], [1.82, 5.38, 7.56], [-0.0, 7.2, 7.75], [-12.76, 9.01, 7.56], [1.82, 5.38, 10.18], [-0.0, 7.2, 10.26], [-12.76, 9.02, 10.18], [-0.0, 3.57, 10.27], [0.0, 7.2, 12.84], [-12.76, 9.01, 12.84], [0.0, 3.57, 12.84], [1.82, 5.38, 12.84], [-12.76, 9.03, 15.41], [0.0, 3.58, 15.41], [1.82, 5.4, 15.41], [0.0, 7.21, 15.41], [0.0, 3.6, 17.98], [1.82, 5.41, 17.98], [-0.0, 7.23, 17.98], [-12.76, 9.05, 17.98], [1.8, 5.41, 20.61], [0.02, 7.27, 20.61], [-12.76, 9.02, 20.61], [-0.02, 3.56, 20.61], [-10.97, 14.46, 23.17], [-12.73, 9.01, 23.19], [0.04, 3.57, 23.17], [1.79, 5.39, 23.19], [-3.65, 3.57, 7.75], [-1.82, 5.38, 7.56], [-3.65, 7.2, 7.75], [-1.82, 1.75, 7.56], [-1.82, 5.38, 10.18], [-3.65, 7.2, 10.26], [-1.82, 1.75, 10.18], [-3.65, 3.57, 10.27], [-3.65, 7.2, 12.84], [-1.82, 1.75, 12.84], [-3.65, 3.57, 12.84], [-1.82, 5.38, 12.84], [-1.82, 1.77, 15.41], [-3.65, 3.58, 15.41], [-1.82, 5.4, 15.41], [-3.65, 7.21, 15.41], [-3.65, 3.6, 17.98], [-1.82, 5.41, 17.98], [-3.65, 7.23, 17.98], [-1.82, 1.78, 17.98], [-1.8, 5.42, 20.61], [-3.65, 7.23, 20.53], [-1.82, 1.78, 20.49], [-3.61, 3.58, 20.61], [-0.04, 7.26, 23.17], [-1.82, 1.79, 23.62], [-3.61, 3.64, 23.16], [-1.79, 5.44, 23.18], [2.77, 6.31, 35.3], [0.04, 5.4, 35.64], [0.04, 5.4, 32.55], [2.77, 6.31, 32.45], [2.78, 6.34, 29.47], [0.04, 5.41, 29.61], [0.04, 5.41, 26.74], [2.82, 6.31, 26.48], [-8.17, 11.76, 35.3], [-10.9, 10.85, 35.64], [-10.9, 10.85, 32.55], [-8.16, 11.75, 32.45], [-8.14, 11.76, 29.47], [-10.9, 10.85, 29.67], [-10.91, 10.85, 26.88], [-8.18, 11.72, 26.48], [-4.52, 9.94, 35.3], [-7.25, 9.03, 35.64], [-7.25, 9.03, 32.55], [-4.52, 9.94, 32.45], [-4.52, 9.97, 29.47], [-7.26, 9.04, 29.61], [-7.25, 9.04, 26.74], [-4.47, 9.94, 26.48], [-0.87, 8.13, 35.3], [-3.61, 7.22, 35.64], [-3.61, 7.21, 32.55], [-0.87, 8.12, 32.45], [-0.85, 8.13, 29.47], [-3.61, 7.22, 29.67], [-3.61, 7.22, 26.88], [-0.89, 8.09, 26.48], [0.95, 2.68, 35.3], [-1.78, 1.77, 35.64], [-1.78, 1.77, 32.55], [0.95, 2.68, 32.45], [0.92, 2.68, 29.47], [-1.79, 1.78, 29.5], [-1.79, 1.78, 26.36], [0.95, 2.73, 26.48], [-9.99, 8.13, 35.3], [-12.72, 7.22, 35.64], [-12.72, 7.21, 32.55], [-9.99, 8.12, 32.45], [-9.99, 8.1, 29.47], [-12.72, 7.22, 29.62], [-12.72, 7.23, 26.75], [-10.03, 8.14, 26.49], [-6.34, 6.31, 35.3], [-9.08, 5.4, 35.64], [-9.07, 5.4, 32.55], [-6.34, 6.31, 32.45], [-6.37, 6.31, 29.47], [-9.08, 5.41, 29.5], [-9.09, 5.41, 26.35], [-6.34, 6.36, 26.48], [-2.7, 4.5, 35.3], [-5.43, 3.59, 35.64], [-5.43, 3.58, 32.55], [-2.7, 4.49, 32.45], [-2.7, 4.47, 29.47], [-5.43, 3.59, 29.62], [-5.43, 3.6, 26.75], [-2.74, 4.51, 26.49]], "relaxed_positions_A": [[-10.94, 10.83, 7.75], [-9.12, 12.64, 7.56], [-10.94, 14.46, 7.75], [-9.12, 9.01, 7.56], [-9.12, 12.64, 10.18], [-10.94, 14.46, 10.26], [-9.12, 9.02, 10.18], [-10.94, 10.83, 10.27], [-10.94, 14.46, 12.84], [-9.12, 9.01, 12.84], [-10.94, 10.83, 12.84], [-9.12, 12.64, 12.84], [-9.12, 9.03, 15.41], [-10.94, 10.84, 15.41], [-9.12, 12.66, 15.41], [-10.94, 14.48, 15.41], [-10.94, 10.86, 17.98], [-9.12, 12.68, 17.98], [-10.94, 14.49, 17.98], [-9.12, 9.05, 17.98], [-9.12, 12.69, 20.62], [3.6, 7.24, 20.6], [-9.08, 9.04, 20.61], [-10.94, 10.85, 20.51], [-10.89, 7.3, 23.18], [-9.08, 9.09, 23.13], [-10.94, 10.9, 22.96], [-9.15, 12.72, 23.14], [-7.29, 10.83, 7.75], [-9.12, 5.38, 7.56], [-10.94, 7.2, 7.75], [-5.47, 9.01, 7.56], [-9.12, 5.38, 10.18], [-10.94, 7.2, 10.26], [-5.47, 9.02, 10.18], [-7.29, 10.83, 10.27], [-10.94, 7.2, 12.84], [-5.47, 9.01, 12.84], [-7.29, 10.83, 12.84], [-9.12, 5.38, 12.84], [-5.47, 9.03, 15.41], [-7.29, 10.84, 15.41], [-9.12, 5.4, 15.41], [-10.94, 7.21, 15.41], [-7.29, 10.86, 17.98], [-9.12, 5.41, 17.98], [-10.94, 7.23, 17.98], [-5.47, 9.05, 17.98], [-9.12, 5.4, 20.5], [-10.9, 7.2, 20.59], [-5.5, 9.03, 20.63], [-7.27, 10.9, 20.6], [-7.26, 7.21, 23.17], [-5.51, 9.01, 23.14], [-7.34, 10.93, 23.18], [-9.11, 5.43, 23.61], [-3.65, 10.83, 7.75], [-5.47, 5.38, 7.56], [-7.29, 7.2, 7.75], [-1.82, 9.01, 7.56], [-5.47, 5.38, 10.18], [-7.29, 7.2, 10.26], [-1.82, 9.02, 10.18], [-3.65, 10.83, 10.27], [-7.29, 7.2, 12.84], [-1.82, 9.01, 12.84], [-3.65, 10.83, 12.84], [-5.47, 5.38, 12.84], [-1.82, 9.03, 15.41], [-3.65, 10.84, 15.41], [-5.47, 5.4, 15.41], [-7.29, 7.21, 15.41], [-3.65, 10.86, 17.98], [-5.47, 5.41, 17.98], [-7.29, 7.23, 17.98], [-1.82, 9.05, 17.98], [-5.47, 5.36, 20.63], [-7.31, 7.18, 20.59], [-1.83, 9.06, 20.62], [-3.69, 10.87, 20.6], [-3.65, 7.27, 22.96], [-1.86, 9.09, 23.14], [-3.68, 10.85, 23.18], [-5.43, 5.38, 23.14], [-0.0, 3.57, 7.75], [1.82, 5.38, 7.56], [-0.0, 7.2, 7.75], [-12.76, 9.01, 7.56], [1.82, 5.38, 10.18], [-0.0, 7.2, 10.26], [-12.76, 9.02, 10.18], [-0.0, 3.57, 10.27], [0.0, 7.2, 12.84], [-12.76, 9.01, 12.84], [0.0, 3.57, 12.84], [1.82, 5.38, 12.84], [-12.76, 9.03, 15.41], [0.0, 3.58, 15.41], [1.82, 5.4, 15.41], [0.0, 7.21, 15.41], [0.0, 3.6, 17.98], [1.82, 5.41, 17.98], [0.0, 7.23, 17.98], [-12.76, 9.05, 17.98], [1.79, 5.4, 20.63], [0.02, 7.26, 20.6], [-12.76, 9.0, 20.62], [-0.02, 3.55, 20.59], [-10.97, 14.48, 23.18], [-12.72, 9.02, 23.14], [0.03, 3.58, 23.17], [1.78, 5.39, 23.14], [-3.65, 3.57, 7.75], [-1.82, 5.38, 7.56], [-3.65, 7.2, 7.75], [-1.82, 1.75, 7.56], [-1.82, 5.38, 10.18], [-3.65, 7.2, 10.26], [-1.82, 1.75, 10.18], [-3.65, 3.57, 10.27], [-3.65, 7.2, 12.84], [-1.82, 1.75, 12.84], [-3.65, 3.57, 12.84], [-1.82, 5.38, 12.84], [-1.82, 1.77, 15.41], [-3.65, 3.58, 15.41], [-1.82, 5.4, 15.41], [-3.65, 7.21, 15.41], [-3.65, 3.6, 17.98], [-1.82, 5.41, 17.98], [-3.65, 7.23, 17.98], [-1.82, 1.78, 17.98], [-1.79, 5.41, 20.61], [-3.65, 7.22, 20.51], [-1.82, 1.78, 20.5], [-3.61, 3.57, 20.59], [-0.04, 7.3, 23.18], [-1.81, 1.8, 23.61], [-3.6, 3.67, 23.17], [-1.78, 5.46, 23.13], [2.77, 6.32, 35.27], [0.04, 5.41, 35.61], [0.04, 5.41, 32.52], [2.77, 6.31, 32.42], [2.77, 6.34, 29.46], [0.04, 5.41, 29.57], [0.04, 5.41, 26.7], [2.81, 6.31, 26.44], [-8.17, 11.76, 35.27], [-10.9, 10.86, 35.61], [-10.9, 10.85, 32.52], [-8.17, 11.76, 32.42], [-8.14, 11.76, 29.46], [-10.9, 10.85, 29.63], [-10.9, 10.85, 26.82], [-8.18, 11.72, 26.44], [-4.52, 9.95, 35.27], [-7.26, 9.04, 35.61], [-7.25, 9.04, 32.52], [-4.52, 9.95, 32.42], [-4.52, 9.97, 29.46], [-7.26, 9.04, 29.57], [-7.25, 9.04, 26.7], [-4.48, 9.94, 26.44], [-0.88, 8.13, 35.27], [-3.61, 7.23, 35.61], [-3.61, 7.22, 32.52], [-0.88, 8.13, 32.42], [-0.85, 8.13, 29.46], [-3.61, 7.22, 29.63], [-3.61, 7.22, 26.82], [-0.89, 8.09, 26.44], [0.95, 2.69, 35.27], [-1.79, 1.78, 35.61], [-1.78, 1.78, 32.52], [0.95, 2.68, 32.42], [0.92, 2.69, 29.47], [-1.79, 1.78, 29.48], [-1.79, 1.78, 26.34], [0.96, 2.72, 26.45], [-9.99, 8.13, 35.27], [-12.73, 7.23, 35.61], [-12.72, 7.22, 32.52], [-9.99, 8.13, 32.42], [-9.99, 8.11, 29.47], [-12.72, 7.22, 29.56], [-12.73, 7.22, 26.69], [-10.03, 8.14, 26.45], [-6.35, 6.32, 35.27], [-9.08, 5.41, 35.61], [-9.08, 5.41, 32.52], [-6.34, 6.31, 32.42], [-6.37, 6.32, 29.47], [-9.08, 5.41, 29.48], [-9.08, 5.41, 26.34], [-6.34, 6.35, 26.45], [-2.7, 4.5, 35.27], [-5.43, 3.59, 35.61], [-5.43, 3.59, 32.52], [-2.7, 4.5, 32.42], [-2.7, 4.48, 29.47], [-5.43, 3.59, 29.57], [-5.43, 3.59, 26.69], [-2.74, 4.51, 26.45]], "largest_force_eV_per_A": 0.046}, "run_times": ["structure search with the learned potential PET-MAD and D3 (204 atoms): 223 s on 16 vCPUs (AMD EPYC).", "r²SCAN+rVV10 potentials and edges of a bulk crystal in our DFT code (4 atoms): 8 s on 16 vCPUs (AMD EPYC).", "HSE06 band edges of a bulk crystal in our DFT code (4 atoms): 10 s on 16 vCPUs (Intel Xeon).", "r²SCAN+rVV10 relaxation of a slab in our DFT code (204 atoms): 432 s on 60 vCPUs (AMD EPYC).", "r²SCAN+rVV10 single point of a slab in our DFT code, 2 runs (140 to 204 atoms): 104 to 368 s each on 60 vCPUs (AMD EPYC, Intel Xeon).", "r²SCAN+rVV10 relaxation of a slab in our DFT code, 2 runs (64 to 140 atoms): 44 to 430 s each on 16 vCPUs (AMD EPYC).", "r²SCAN+rVV10 single point of a slab in our DFT code (64 atoms): 23 s on 16 vCPUs (AMD EPYC)."]}